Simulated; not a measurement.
{"material": "P-3m1 Ti₂O(10-10) on Cmce FeSi₂(201)", "family": "metals on semiconductors and insulators", "design": {"substrate": "FeSi2", "film": "Ti2O", "fit": 1}, "method": "One abrupt interface between two stoichiometric slabs in vacuum, at 0 K, with the film strained to the substrate. Indices are on the axes of each space group's standard setting. Each crystal was relaxed beforehand in r²SCAN+rVV10 in VASP. The learned potential PET-MAD ranked its faces and endings, and with D3 chose the arrangement, and but for magnetic metals and some other magnets set the film's thinning and inner displacements and each slab's far face, which DFT holds as they are. r²SCAN+rVV10 in our DFT code (PAW, 480 eV, dipole correction) relaxed up to 6 Å on each side of the interface, and the same atoms of each slab alone, for up to three pairs of endings. The values are those of the pair with the highest work of separation less the cost of its two cuts, which is the potential's less what the bare slabs gain in DFT. Band edges are those of the unstrained bulk crystals in HSE06, plus any spin–orbit shift from r²SCAN in VASP, lined up by the atoms' potentials in each slab's middle, and followed to the interface along any field there.", "check_against_measurements": {"summary": "The barriers were compared with published measurements on 249 pairs, whatever face was measured and with a pair's two barriers related by its measured gap, and were 0.45 eV off for electrons and 0.53 for holes (root mean square), with the largest misses on wide gaps. Their differences between two substrates under one metal beat predicting none, though for electrons only narrowly without the gaps of over 5 eV, but those between two metals on one substrate didn't: they were 0.44 eV off against 0.38, though 70% of those measured at 0.2 eV or more had the right sign. The works were compared with those of 62 pairs, mostly from liquid drops on ceramics or glass and then raised by 28% (the median by which the solid metals' calculated surface energies exceed their liquids' measured surface tensions), and were 0.76 J/m² too high on average, most of all on nitrides, SiC and diamond, and their differences were worse than predicting none (1.04 against 0.54 J/m²). The dipole is unchecked. Where two metals' barriers were calculated to differ by 0.65 eV or more, the measured difference was typically a third of that, so a ranking of metals is the calculation's, and may not hold in real contacts. The 25 electron barriers that were calculated at 0.6 eV or less, with 1.5 eV or more for holes, were 0.5 eV too low on average. About a fifth of the library was added after this comparison: most of its magnets, ordered alloys and semimetals, every crystal of over 24 atoms, and those with Pr, Nd or a noble gas. Eleven electron barriers with those metals, seven of them Cr's, were then 0.77 eV off, or 0.43 without Cr on BN, which was 2.2 eV too low. Three more were stopped unfinished.", "properties": {"electron barrier": {"bar": "missed, with an error in a change of substrate of 0.63 eV, against a bar of 0.40 and 1.31 for predicting no change", "least_change_taken_as_resolved": "0.65 eV"}, "hole barrier": {"bar": "missed, with an error in a change of substrate of 0.80 eV, against a bar of 0.40 and 1.71 for predicting no change", "least_change_taken_as_resolved": "0.8 eV"}}, "failed": {"a barrier's change between two metals on one substrate": "an error of 0.44 eV, against a bar of 0.40 and 0.38 for predicting no change", "work of separation": "an error in a change of 1.04 J/m², against a bar of 0.45 and 0.54 for predicting no change"}}, "known_limit": "Against measurements of liquid metals on crystals with a gap, this method's works of separation did worse than predicting no change. They are those of ideal, clean faces, and can be many times the measured ones, above all on diamond, SiC and nitrides.", "warnings": ["Nothing tests how far the two crystals would react in time, or whether this interface could be grown. Other faces, endings or oxygen contents can give very different values."], "caution": "Some of these results are doubtful; see the notes after them.", "substrate": {"formula": "FeSi2", "space_group": "Cmce", "lattice_lengths_A": [9.8, 7.695, 7.743], "face": "(201)", "cells_in_the_ending": 1, "outer_planes_before_relaxing": "Si, FeSi at 0.4 Å, FeSi₂ at 1.1 Å, FeSi₂ at 1.4 Å (the cut goes through a plane of FeSi₂, and leaves it partly filled, with Si)", "on_the_relaxed_bare_face": "each element's outermost atom lies at a depth of 0.0 Å for Si and 0.3 Å for Fe", "hse06_gap_eV": 1.62, "r2scan_rvv10_gap_without_spin_orbit_coupling_eV": 0.97, "spin_orbit_coupling_included": false, "bare_ionisation_energy_eV": 5.06, "bare_electron_affinity_eV": 3.44}, "film": {"formula": "Ti2O", "space_group": "P-3m1", "lattice_lengths_A": [2.948, 2.948, 4.814], "face": "(10-10)", "cells_in_the_ending": 1, "outer_planes_before_relaxing": "Ti, Ti at 0.9 Å, O at 1.7 Å, Ti at 2.6 Å", "on_the_relaxed_bare_face": "each element's outermost atom lies at a depth of 0.0 Å for Ti and 1.7 Å for O", "note": "The lattice lengths are the unstrained crystal's, and the bare levels the strained film's.", "bare_work_function_eV": 3.74}, "fit": "5 cells of Ti₂O(10-10) on 1 of FeSi₂(201), with [2-423] along [010], in 70.5 Å² and 207 atoms; the film is strained by +1.1% and −1.7% in the plane and +0.4% along its normal", "values": {"electron_barrier_eV": 1.09, "hole_barrier_eV": 0.53, "work_of_separation_J_per_m2": 4.77, "shortest_distance_across_A": 2.32, "interface_dipole_eV": -0.79}, "standard_errors": {"work_of_separation_J_per_m2": 0.08, "electron_barrier_eV": 0.09, "hole_barrier_eV": 0.09, "interface_dipole_eV": 0.1, "shortest_distance_across_A": 0.01}, "definitions": {"electron_barrier_eV": "The substrate's conduction edge less the Fermi level.", "hole_barrier_eV": "The Fermi level less the substrate's valence edge.", "work_of_separation_J_per_m2": "The energy to part the interface into two relaxed slabs, with the film still strained.", "shortest_distance_across_A": "The shortest distance between an atom of the substrate and one of the film.", "interface_dipole_eV": "How far joining raises the film's levels against the substrate's, from where a common vacuum level puts them.", "standard_errors": "Rough allowances for tied endings, a field in a slab, charge in r²SCAN's bands or a semimetal's gap on the k-mesh. They aren't statistical, and leave out the method's own error."}, "search": ["the learned potential PET-MAD, with D3's dispersion, relaxed 120 placings of 6 pairs of endings, and has a work of separation of 5.00 J/m² for this one", "FeSi₂ ends, before relaxing and in one cell of its face, in Si, FeSi at 0.4 Å, FeSi₂ at 1.1 Å, FeSi₂ at 1.4 Å (the cut goes through a plane of FeSi₂, and leaves it partly filled, with Si)", "Ti₂O ends, before relaxing and in one cell of its face, in Ti, Ti at 0.9 Å, O at 1.7 Å, Ti at 2.6 Å"], "other_endings": ["in the same DFT with FeSi₂ ending in Si₂, Fe at 0.4 Å, FeSi₂ at 0.9 Å, FeSi₂ at 1.4 Å (the cut goes through a plane of FeSi₄, and leaves it partly filled, with Si₂), which ranks 0.10 J/m² behind: electron barrier 0.91 eV, hole barrier 0.71 eV, dipole −0.59 eV and work of separation 4.61 J/m², with a bare ionisation energy of 5.04 eV for FeSi₂ and Ti–Si nearest across (its joined cell's furthest atom, of Si, moved 1.87 Å; less sure, for a field in a slab, states deep in a bare slab's gap and a rearranged joined cell)", "in the same DFT with FeSi₂ ending in Si₂, Fe at 0.4 Å, FeSi₂ at 0.9 Å, FeSi₂ at 1.4 Å (the cut goes through a plane of FeSi₄, and leaves it partly filled, with Si₂), which ranks 0.28 J/m² behind: electron barrier 1.15 eV, hole barrier 0.47 eV, dipole −0.95 eV and work of separation 4.45 J/m², with a bare ionisation energy of 5.16 eV for FeSi₂ and Ti–Fe nearest across (its joined cell's furthest atom, of Si, moved 0.57 Å; less sure, for states deep in a bare slab's gap)", "another pair of endings ties with the first, in this ranking or in the potential's alone, so its values could have come first"], "bonding": "shortest distance across 2.32 Å (Ti–Fe, the film's atom first); contacts within 1.17 times their covalent radii and 0.7 Å of both atoms' shortest: Ti–Fe 14.2 per nm² at 2.32–3.25 Å, Ti–Si 28.4 per nm² at 2.44–3.06 Å", "structure": {"cell_A": [[7.695, 0.0, 0.0], [3.847, 9.163, 0.0], [0.0, 0.0, 50.4]], "symbols": "Si Si Fe Fe Si Si Si Si Fe Fe Si Si Si Si Fe Fe Si Si Si Si Fe Fe Si Si Si Si Fe Fe Si Si Si Si Fe Fe Si Si Si Si Fe Fe Si Si Si Si Fe Fe Si Si Si Si Fe Fe Si Si Si Si Fe Fe Si Si Si Si Fe Fe Si Si Si Si Fe Fe Si Si Si Si Fe Fe Si Si Si Si Fe Fe Si Si Si Si Fe Fe Si Si Si Si Fe Fe Si Si Si Si Fe Fe Si Si Si Si Fe Fe Si Si Si Si Fe Fe Si Si Si Si Fe Fe Si Si Si Si Fe Fe Si Si Si Si Fe Fe Si Si O Ti Ti O Ti Ti O Ti Ti O Ti Ti O Ti Ti O Ti Ti O Ti Ti O Ti Ti O Ti Ti O Ti Ti O Ti Ti O Ti Ti O Ti Ti O Ti Ti O Ti Ti O Ti Ti O Ti Ti O Ti Ti O Ti Ti O Ti Ti O Ti Ti O Ti Ti O Ti Ti O Ti Ti O Ti Ti", "substrate_atoms": 132, "positions_from_the_learned_potential_A": [[5.84, 5.83, 7.66], [9.46, 6.24, 7.84], [9.27, 8.52, 7.95], [3.8, 5.43, 8.43], [8.04, 2.84, 8.6], [7.45, 7.4, 8.48], [4.18, 3.13, 8.66], [3.59, 7.71, 8.69], [7.62, 5.09, 8.91], [2.32, 1.95, 9.45], [2.07, 4.3, 9.39], [5.54, 8.93, 9.47], [5.54, 4.9, 9.86], [5.99, 0.32, 9.85], [6.16, 2.69, 9.9], [7.67, 8.69, 10.4], [3.48, 6.1, 10.58], [8.01, 1.5, 10.63], [7.33, 6.39, 10.76], [4.19, 1.79, 10.76], [3.84, 8.33, 11.01], [9.17, 5.18, 11.49], [9.42, 7.57, 11.49], [2.1, 2.96, 11.53], [5.95, 8.2, 11.89], [5.59, 3.56, 11.95], [5.33, 5.96, 11.98], [7.7, 2.8, 12.5], [4.19, 0.2, 12.63], [3.5, 4.76, 12.67], [0.35, 0.5, 12.85], [7.34, 5.06, 12.86], [3.84, 2.45, 13.03], [10.06, 8.44, 13.52], [5.95, 1.66, 13.54], [9.44, 6.21, 13.6], [1.74, 2.31, 13.96], [5.95, 6.86, 14.01], [2.36, 0.09, 14.04], [3.85, 6.07, 14.54], [7.35, 3.47, 14.7], [8.04, 8.03, 14.73], [3.5, 3.77, 14.89], [4.19, 8.33, 14.92], [7.69, 5.72, 15.09], [5.33, 2.54, 15.59], [5.59, 4.94, 15.61], [5.95, 0.32, 15.67], [9.8, 5.59, 16.03], [1.74, 0.97, 16.08], [1.49, 3.36, 16.11], [3.85, 0.18, 16.61], [4.19, 6.74, 16.77], [7.35, 2.14, 16.8], [8.04, 7.04, 16.96], [3.5, 2.44, 16.99], [3.85, 9.0, 17.16], [6.21, 5.82, 17.66], [5.95, 8.21, 17.68], [5.59, 3.59, 17.74], [9.44, 8.86, 18.1], [2.1, 4.24, 18.15], [10.06, 6.63, 18.18], [7.69, 3.45, 18.68], [3.5, 0.85, 18.84], [4.19, 5.41, 18.87], [7.35, 1.15, 19.03], [8.04, 5.71, 19.06], [3.85, 3.1, 19.23], [5.33, 9.09, 19.73], [1.74, 2.32, 19.76], [5.95, 6.86, 19.81], [5.95, 2.97, 20.17], [9.44, 7.51, 20.22], [5.33, 0.74, 20.25], [3.85, 6.72, 20.75], [8.04, 4.12, 20.91], [7.35, 8.68, 20.94], [4.19, 4.42, 21.1], [11.2, 8.98, 21.13], [7.69, 6.38, 21.3], [2.36, 3.2, 21.8], [9.8, 5.59, 21.83], [1.74, 0.97, 21.88], [5.59, 6.24, 22.24], [5.95, 1.62, 22.29], [6.21, 4.01, 22.32], [3.85, 0.83, 22.82], [3.5, 7.39, 22.98], [8.04, 2.79, 23.01], [7.35, 7.69, 23.18], [4.19, 3.09, 23.2], [7.69, 0.48, 23.37], [9.18, 6.47, 23.87], [9.44, 8.86, 23.9], [2.1, 4.24, 23.95], [2.1, 0.35, 24.31], [5.59, 4.89, 24.36], [5.33, 7.28, 24.39], [7.69, 4.12, 24.89], [4.2, 1.51, 25.02], [3.5, 6.07, 25.08], [8.05, 1.81, 25.22], [7.36, 6.38, 25.26], [3.85, 3.76, 25.46], [6.22, 0.58, 25.89], [5.96, 2.99, 25.95], [9.46, 7.5, 26.05], [1.73, 3.68, 26.32], [5.95, 8.12, 26.44], [2.36, 1.41, 26.39], [3.85, 7.37, 26.96], [7.33, 4.82, 27.09], [4.17, 0.15, 27.06], [3.49, 5.1, 27.33], [0.37, 0.45, 27.28], [7.71, 7.05, 27.51], [5.33, 3.84, 28.02], [5.58, 6.19, 28.17], [5.96, 1.51, 27.92], [9.85, 6.81, 28.69], [1.74, 2.36, 28.31], [9.14, 4.66, 28.5], [3.81, 1.64, 28.79], [4.13, 8.1, 29.19], [7.41, 3.39, 29.01], [8.17, 8.43, 29.33], [3.43, 4.0, 29.54], [7.65, 1.2, 29.48], [6.26, 7.4, 29.91], [2.11, 0.45, 29.68], [5.49, 2.49, 29.99], [8.38, 1.81, 42.74], [9.65, 5.58, 42.08], [1.58, 2.89, 41.34], [7.31, 2.79, 40.4], [3.03, 4.53, 39.53], [2.73, 1.92, 38.71], [0.78, 1.84, 37.86], [9.59, 5.42, 37.01], [1.59, 2.82, 36.14], [7.35, 2.75, 35.28], [3.06, 4.5, 34.47], [2.76, 1.88, 33.62], [0.87, 1.8, 32.72], [9.64, 5.39, 31.67], [1.62, 2.68, 30.92], [3.77, 5.48, 42.74], [1.19, 0.08, 42.08], [4.66, 6.55, 41.34], [10.39, 6.45, 40.4], [6.11, 8.19, 39.53], [5.81, 5.59, 38.71], [3.86, 5.51, 37.86], [4.98, 9.09, 37.01], [4.67, 6.48, 36.16], [2.71, 6.4, 35.29], [6.14, 8.14, 34.5], [5.81, 5.55, 33.59], [3.81, 5.45, 32.77], [5.02, 9.01, 31.89], [4.56, 6.29, 31.03], [6.84, 9.14, 42.74], [4.26, 3.74, 42.08], [3.89, 1.06, 41.34], [1.92, 0.95, 40.4], [5.34, 2.7, 39.53], [5.04, 0.09, 38.71], [3.09, 0.01, 37.86], [4.21, 3.59, 37.01], [3.91, 0.98, 36.16], [1.96, 0.9, 35.31], [5.39, 2.65, 34.5], [5.12, 0.02, 33.64], [6.95, 9.1, 32.82], [4.25, 3.58, 32.04], [3.99, 0.89, 31.25], [6.08, 3.65, 42.74], [7.34, 7.41, 42.08], [6.97, 4.72, 41.34], [5.0, 4.62, 40.4], [8.42, 6.36, 39.53], [8.12, 3.75, 38.71], [6.17, 3.67, 37.86], [7.29, 7.25, 37.01], [6.99, 4.65, 36.14], [5.02, 4.56, 35.31], [8.46, 6.32, 34.44], [8.18, 3.75, 33.5], [6.21, 3.66, 32.8], [7.32, 7.23, 31.96], [6.82, 4.7, 31.01], [9.15, 7.31, 42.74], [6.57, 1.91, 42.08], [10.05, 8.39, 41.34], [8.08, 8.28, 40.4], [7.65, 0.86, 39.53], [3.5, 7.42, 38.71], [9.24, 7.34, 37.86], [6.52, 1.76, 37.01], [10.07, 8.31, 36.15], [8.1, 8.22, 35.31], [7.71, 0.83, 34.48], [3.53, 7.37, 33.59], [9.3, 7.24, 32.71], [6.63, 1.77, 32.03], [10.06, 8.24, 31.06]], "relaxed_positions_A": [[5.84, 5.83, 7.66], [9.46, 6.24, 7.84], [9.27, 8.52, 7.95], [3.8, 5.43, 8.43], [8.04, 2.84, 8.6], [7.45, 7.4, 8.48], [4.18, 3.13, 8.66], [3.59, 7.71, 8.69], [7.62, 5.09, 8.91], [2.32, 1.95, 9.45], [2.07, 4.3, 9.39], [5.54, 8.93, 9.47], [5.54, 4.9, 9.86], [5.99, 0.32, 9.85], [6.16, 2.69, 9.9], [7.67, 8.69, 10.4], [3.48, 6.1, 10.58], [8.01, 1.5, 10.63], [7.33, 6.39, 10.76], [4.19, 1.79, 10.76], [3.84, 8.33, 11.01], [9.17, 5.18, 11.49], [9.42, 7.57, 11.49], [2.1, 2.96, 11.53], [5.95, 8.2, 11.89], [5.59, 3.56, 11.95], [5.33, 5.96, 11.98], [7.7, 2.8, 12.5], [4.19, 0.2, 12.63], [3.5, 4.76, 12.67], [0.35, 0.5, 12.85], [7.34, 5.06, 12.86], [3.84, 2.45, 13.03], [10.06, 8.44, 13.52], [5.95, 1.66, 13.54], [9.44, 6.21, 13.6], [1.74, 2.31, 13.96], [5.95, 6.86, 14.01], [2.36, 0.09, 14.04], [3.85, 6.07, 14.54], [7.35, 3.47, 14.7], [8.04, 8.03, 14.73], [3.5, 3.77, 14.89], [4.19, 8.33, 14.92], [7.69, 5.72, 15.09], [5.33, 2.54, 15.59], [5.59, 4.94, 15.61], [5.95, 0.32, 15.67], [9.8, 5.59, 16.03], [1.74, 0.97, 16.08], [1.49, 3.36, 16.11], [3.85, 0.18, 16.61], [4.19, 6.74, 16.77], [7.35, 2.14, 16.8], [8.04, 7.04, 16.96], [3.5, 2.44, 16.99], [3.85, 9.0, 17.16], [6.21, 5.82, 17.66], [5.95, 8.21, 17.68], [5.59, 3.59, 17.74], [9.44, 8.86, 18.1], [2.1, 4.24, 18.15], [10.06, 6.63, 18.18], [7.69, 3.45, 18.68], [3.5, 0.85, 18.84], [4.19, 5.41, 18.87], [7.35, 1.15, 19.03], [8.04, 5.71, 19.06], [3.85, 3.1, 19.23], [5.33, 9.09, 19.73], [1.74, 2.32, 19.76], [5.95, 6.86, 19.81], [5.95, 2.97, 20.17], [9.44, 7.51, 20.22], [5.33, 0.74, 20.25], [3.85, 6.72, 20.75], [8.04, 4.12, 20.91], [7.35, 8.68, 20.94], [4.19, 4.42, 21.1], [11.2, 8.98, 21.13], [7.69, 6.38, 21.3], [2.36, 3.2, 21.8], [9.8, 5.59, 21.83], [1.74, 0.97, 21.88], [5.59, 6.24, 22.24], [5.95, 1.62, 22.29], [6.21, 4.01, 22.32], [3.85, 0.83, 22.82], [3.5, 7.39, 22.98], [8.04, 2.79, 23.01], [7.35, 7.69, 23.18], [4.19, 3.09, 23.2], [7.69, 0.48, 23.37], [9.18, 6.47, 23.87], [9.44, 8.86, 23.9], [2.1, 4.24, 23.95], [2.1, 0.35, 24.31], [5.59, 4.89, 24.36], [5.33, 7.28, 24.39], [7.69, 4.12, 24.89], [4.19, 1.5, 25.04], [3.51, 6.07, 25.1], [8.04, 1.8, 25.24], [7.36, 6.38, 25.27], [3.85, 3.76, 25.45], [6.22, 0.57, 25.92], [5.95, 2.99, 25.98], [9.45, 7.5, 26.06], [1.74, 3.67, 26.34], [5.94, 8.12, 26.45], [2.35, 1.4, 26.42], [3.85, 7.37, 26.99], [7.34, 4.81, 27.13], [4.16, 0.16, 27.12], [3.53, 5.07, 27.37], [0.36, 0.45, 27.34], [7.7, 7.05, 27.53], [5.35, 3.82, 28.1], [5.59, 6.19, 28.21], [5.96, 1.53, 27.95], [9.86, 6.83, 28.6], [1.79, 2.36, 28.37], [9.17, 4.66, 28.53], [3.83, 1.61, 28.92], [4.1, 8.09, 29.28], [7.45, 3.42, 29.09], [8.16, 8.37, 29.37], [3.44, 3.96, 29.6], [7.65, 1.22, 29.58], [6.24, 7.4, 29.99], [2.11, 0.42, 29.73], [5.55, 2.43, 30.06], [8.39, 1.73, 42.85], [9.66, 5.49, 42.19], [1.59, 2.81, 41.45], [7.32, 2.7, 40.51], [3.04, 4.45, 39.65], [2.74, 1.84, 38.82], [0.79, 1.76, 37.97], [9.61, 5.34, 37.12], [1.62, 2.75, 36.25], [7.36, 2.67, 35.4], [3.08, 4.42, 34.59], [2.78, 1.81, 33.71], [0.87, 1.72, 32.85], [9.64, 5.3, 31.9], [1.62, 2.61, 31.04], [3.78, 5.4, 42.85], [1.2, -0.0, 42.19], [4.67, 6.47, 41.45], [10.4, 6.37, 40.51], [6.12, 8.11, 39.65], [5.82, 5.5, 38.82], [3.87, 5.42, 37.97], [4.99, 9.01, 37.12], [4.69, 6.41, 36.26], [2.73, 6.33, 35.4], [6.14, 8.07, 34.6], [5.82, 5.46, 33.7], [3.83, 5.37, 32.89], [5.04, 8.96, 31.98], [4.6, 6.25, 31.13], [6.86, 9.06, 42.85], [4.28, 3.66, 42.19], [3.9, 0.97, 41.45], [1.93, 0.87, 40.51], [5.35, 2.61, 39.65], [5.05, 0.01, 38.82], [3.1, -0.07, 37.97], [4.22, 3.51, 37.12], [3.94, 0.91, 36.26], [1.97, 0.83, 35.41], [5.39, 2.57, 34.6], [5.12, -0.07, 33.72], [6.96, 9.03, 32.92], [4.28, 3.51, 32.1], [3.99, 0.84, 31.32], [6.09, 3.56, 42.85], [7.35, 7.33, 42.19], [6.98, 4.64, 41.45], [5.01, 4.54, 40.51], [8.43, 6.28, 39.65], [8.13, 3.67, 38.82], [6.18, 3.59, 37.97], [7.3, 7.17, 37.12], [7.02, 4.58, 36.24], [5.04, 4.49, 35.43], [8.47, 6.25, 34.56], [8.2, 3.66, 33.63], [6.23, 3.57, 32.91], [7.3, 7.15, 32.04], [6.83, 4.62, 31.15], [9.16, 7.23, 42.85], [6.58, 1.83, 42.19], [10.06, 8.3, 41.45], [8.09, 8.2, 40.51], [7.66, 0.78, 39.65], [3.51, 7.34, 38.82], [9.25, 7.26, 37.97], [6.53, 1.67, 37.12], [10.09, 8.24, 36.26], [8.12, 8.15, 35.42], [7.71, 0.74, 34.58], [3.54, 7.3, 33.67], [9.29, 7.18, 32.82], [6.65, 1.71, 32.12], [10.04, 8.14, 31.13]], "largest_force_eV_per_A": 0.034}, "notes_on_the_results": {"warnings": ["The slab of FeSi₂ carries a field, by which its levels are put 0.16 eV lower at the interface than in its middle. The values are less sure for that.", "Alone, the slab of FeSi₂ has states deep in its gap, as a face that isn't fully reconstructed does. Its bare levels, the dipole and the work may therefore be far from a real surface's, and so may the line-up where the crystals hardly bond.", "The joined cell has rearranged, moving an atom of Si in FeSi₂ by 1.5 Å, and another search could end elsewhere."]}, "run_times": ["structure search with the learned potential PET-MAD and D3 (207 atoms): 642 s on 16 vCPUs (Intel Xeon).", "r²SCAN+rVV10 potentials and edges of a bulk crystal in our DFT code (24 atoms): 9 s on 16 vCPUs (AMD EPYC).", "HSE06 band edges of a bulk crystal in our DFT code (24 atoms): 19 s on 16 vCPUs (AMD EPYC).", "r²SCAN+rVV10 relaxation of a slab in our DFT code, 7 runs (75 to 207 atoms): 71 to 1,617 s each on 16 vCPUs (AMD EPYC, Intel Xeon).", "r²SCAN+rVV10 single point of a slab in our DFT code, 3 runs (207 atoms): 441 to 672 s each on 60 vCPUs (AMD EPYC, Intel Xeon).", "r²SCAN+rVV10 single point of a slab in our DFT code, 4 runs (75 to 132 atoms): 193 to 608 s each on 16 vCPUs (Intel Xeon)."]}